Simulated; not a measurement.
{"formula": "LaZr2Sn", "space_group": "Cmcm", "property": "phonon-limited electrical resistivity", "method": {"name": "An attempt at harmonic phonons and their coupling to the electrons by linear response in r²SCAN, without spin–orbit coupling, and then at the Boltzmann equation, whose result our own script scales to the converged plasma energy", "program": "dft", "known_error": "In our tests it gave 0.35 to 1.6 times the measured resistivities of 37 compounds, and typically 0.85 times."}, "notes": ["The remaining notes are on the crystal's structure and ground state.", "r²SCAN can give a metal moments that are too large, or that the real one lacks, and can choose the wrong order."], "caution": "Some of these results are doubtful; see the notes after them.", "values": {"resistivity_300K_microohm_cm": null}, "structure": {"cell": {"a": 4.499, "b": 22.177, "c": 4.49}, "sites": [["La", "4c", 0, 0.1926, 0.25], ["Zr", "4c", 0, 0.5495, 0.25], ["Zr", "4c", 0, 0.9504, 0.25], ["Sn", "4c", 0, 0.3498, 0.25]], "relaxed_in": "r²SCAN", "starting_structure": "a guess, made by putting other elements into another crystal's structure, and relaxing or resizing it with learned potentials"}, "ground_state": {"method": "r²SCAN", "program": "dft", "energy_above_hull_meV_per_atom": 0, "magnetic_order": "ferromagnetic", "kind_of_order_is_decided_in_this_method": false}, "notes_on_the_results": {"notes": ["No value is given. The ground state has moments, which a run in PBEsol didn't keep, and this calculation is of the crystal without them.", "The run's numbers follow all the same. They may be far off.", "The DFT code relaxed the crystal again in r²SCAN, where its volume is 0.5% larger. Linear response gave its harmonic phonons and their coupling to the electrons, on a mesh that stands for a supercell 13 Å wide. The electrons' smearing of 0.4 eV, with which the phonons were calculated, can hide a weak charge-density wave. For the sums over the Fermi surface, the phonons and their coupling were interpolated onto a much denser mesh.", "By the Boltzmann equation, phonons give a perfect crystal 118 μΩ cm at 300 K, as the inverse of its mean conductivity. It is 135 along a, 267 along b and 69.8 along c.", "Carriers, in r²SCAN: a plasma energy of 1.83 eV, 1.07 states per eV per atom at the Fermi level, and a root mean square speed of 0.18 × 10⁶ m/s. The plasma energy is a root mean square over directions. It is 1.70 along a, 1.30 along b and 2.35 along c. The density of states is averaged over much less than 0.1 eV, and a mean over that range differs from it.", "Scattering: λ = 0.74, and λ_tr = 0.59 with each collision counted by how much it turns the current. Half of λ_tr comes from phonons under 10.8 meV. The lifetime, by Drude's formula, is 12.4 fs.", "In μΩ cm, the resistivity is 1207 λ_tr over the square of the plasma energy in eV, times 0.98 for how fully 300 K excites the phonons, and times 0.57 for the rest: the current favours the states that scatter least, and the bands change within kT of the Fermi level. With only the temperature and the phonons' excitation changed, as in Ziman's formula, it rises by 0.348% per K at 300 K, and falls to 23.0 μΩ cm at 77 K, where that formula errs high. Half of the resistivity at 77 K comes from phonons under 10.1 meV.", "The mean free path, weighted by the current, is 5.47 nm. A square wire 8 nm wide along c, the best of three directions at right angles, would have 102 μΩ cm, if its walls scatter every electron diffusely. Wires in other directions may differ: in our two tests on cubic metals, they gave up to 7% more in NiAl, and about twice as much in ReO₃.", "By Drude's formula, the resistivity is scaled from the plasma energy on the Fermi surface's mesh to the converged one. The mean free path isn't scaled, and its change with the mesh isn't given. With an eighth of the points on the mesh for the Fermi surface, the resistivity comes out within 1%, and the wire's differs by under 1%. The density of states on the mesh for the Fermi surface is 8% above the converged one, so λ is probably about as much too high. The figure that is given for the states at the Fermi level is the converged one, and not the mesh's. There were 2 runs, in which the phonons' mesh, the k-points and the Fermi surface's mesh stood for supercells of the following widths. At 13, 39 and 104 Å, the Fermi surface wasn't well resolved, and λ was 0.74. The run at 13, 39 and 156 Å gave this result. The phonons' own mesh wasn't refined. The phonons were calculated directly at none of the wavevectors that would double the primitive cell, so an instability there could be missed.", "The remaining notes are on the crystal's structure and ground state.", "The magnetic order is undecided, since the lowest states are too close to rank with confidence."]}, "run_times": {"this_property": ["r²SCAN single point, 2 runs (8 atoms): 6 s (48 k-points) and 18 s (432 k-points) on 4 vCPUs (Intel Xeon).", "r²SCAN relaxation (8 atoms, 243 k-points, 6 steps): 8 s on 16 vCPUs (AMD EPYC).", "r²SCAN DFPT electron–phonon coupling with its ground state, Boltzmann resistivity and Eliashberg equations, 2 runs (8 atoms, 243 k-points, 9-point q-mesh): 35 min (4,608-point fine k- and q-mesh) and 42 min (15,552-point fine k- and q-mesh) on 60 vCPUs (Intel Xeon).", "Together these used 77 vCPU-hours."]}}